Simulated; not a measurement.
{"formula": "Fr4NaHg3F12", "space_group": "Im-3m", "property": "orbital make-up of the electronic states", "method": {"name": "r²SCAN, with Löwdin's projections of the states", "program": "our DFT code", "known_error": "In our tests on 61 crystals, our DFT code and VASP agreed within 0.05 eV on a centre and 1 point on a share nine times in ten, but another choice of orbitals often changes a share by 10 to 60% of itself, and typically moves a centre by 0.1 eV, or by 0.3 for an early metal's d and 0.7 for a metal's p."}, "notes": ["Our DFT code projects the states on free atoms' orbitals, made orthogonal by Löwdin's method, and our own script averages over energy, so counts and shares are approximate.", "A shell's centre is the mean energy of the middle 80% of its filled states, over all its element's atoms, and its marks are the means around their 10% and 90% points. Its count includes its share of the bonds, so a formally empty shell has one too.", "What a shell has below the lowest energy that is counted, as in the 2s bands of N, O and F, is left out, so its count can be short.", "Energies are from the Fermi level, and states are counted down to −12 eV, or −17 for Hg 5d. A shell may have gaps between its marks, so its centre is a mean and needn't be a level. Weight in a distant band can pull a mark far out, and the centre too.", "Densities of states are of both spins, and are converged to about 5%, except beside narrow peaks and in dips. Those at the Fermi level are averaged over about 0.1 eV, so beside a steep edge they take in its tail.", "The empty d shell of Fr isn't projected on, though those of Ca, Sr and Ba are. So the other atoms' figures take in part of that weight, and can read up to about a fifth higher than they would beside one of those three.", "The rest of the states lies in shells that aren't named, such as most elements' outer s, or in no orbital, as between the atoms. Most metals' empty p shells aren't projected on, so their neighbours' counts and shares take in part of that weight.", "These states are calculated without spin–orbit coupling, which would split Hg 5d.", "The remaining notes are on the crystal's structure and ground state.", "Nearly all the compounds of Fr from which the hull is built are copies of like elements' compounds, so a missing competing phase is likelier than usual.", "Without a U, r²SCAN can turn an insulating oxide or halide with moments into a metal.", "r²SCAN can give a metal moments that are too large, or that the real one lacks, and can choose the wrong order."], "caution": "The crystal's structure or ground state is in some doubt; see the notes after the results.", "values": {"filled_shells": {"Hg 5d": {"electrons_per_atom": 9.8, "centre_eV": -4.58, "lower_mark_eV": -5.8, "upper_mark_eV": -1.5}, "F 2p": {"electrons_per_atom": 5.7, "centre_eV": -2.35, "lower_mark_eV": -5.0, "upper_mark_eV": -1.3}}, "states_at_the_fermi_level_per_eV_per_atom": 0.28, "mean_states_per_eV_per_atom_in_ranges_from_the_fermi_level": {"−1.5 to 0 eV": 0.41, "−0.3 to 0 eV": 0.36, "0 to 0.3 eV": 0.17, "0 to 1.5 eV": 0.033}, "shares_at_the_fermi_level_percent": {"F 2p": 66, "Hg 5d": 33, "the rest": 1}, "states_at_the_fermi_level_per_eV_per_atom_of_its_element": {"Hg 5d": 0.61, "F 2p": 0.3}}, "structure": {"cell": {"a": 9.174}, "sites": [["Fr", "8c", 0.25, 0.25, 0.25], ["Na", "2a", 0, 0, 0], ["Hg", "6b", 0, 0.5, 0.5], ["F", "12d", 0.25, 0, 0.5], ["F", "12e", 0.2617, 0, 0]], "relaxed_in": "r²SCAN", "starting_structure": "a guess, made by putting other elements into another crystal's structure, with its cell estimated from like compounds, by learned potentials and a fit to DFT's volumes"}, "ground_state": {"method": "r²SCAN", "program": "our DFT code", "energy_above_hull_meV_per_atom": 0, "magnetic_order": "ferromagnetic", "kind_of_order_is_decided_in_this_method": false}, "notes_on_the_results": {"notes": ["Within 1.5 eV of the Fermi level the density of states, per eV and atom and averaged over about 0.1 eV, is highest (2.06) at the lower end of that range. Within 1.5 eV of the Fermi level it is lowest (0.000) at +1.45 eV.", "The remaining notes are on the crystal's structure and ground state.", "The ground state's Fermi level lies about 0.2 eV below a gap of about 2.5 eV, with 1 hole between them for every 20 atoms. A functional without exact exchange, or a high symmetry, can spread out a carrier that the real crystal traps."]}, "run_times": {"this_property": ["Our DFT code, r²SCAN single point with density of states (20 atoms, 6×6×6 k-mesh, 10×10×10 k-mesh for the density of states, spin-polarised): 99 s on 16 vCPUs (Intel Xeon)."]}}